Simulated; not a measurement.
{"series": "On amorphous HfOF₂, one Hf atom takes 1 of a neutral base", "what_changes": "the ligand", "about": "These values are gathered from the members' own records, and the series may have further members that aren't given here. A pair of members is compared in the methods that have both. The methods disagree on it if two put it in opposite orders, each by more than any stated margin, and it's otherwise too close to tell if one is within that margin. Signs are counted likewise. A percentage is null where the mean size is within the margin. Agreement between methods doesn't show that they're right.", "quantities": [{"quantity": "the energy to take up the last ligand, in eV", "methods_and_checks": ["A model of a step in thermal atomic layer etching. Materials and reagents are varied systematically, so this pair needn't be a known or workable etch. Each value is the energy of its equation's right side less the left, so a large positive one is a very unfavourable step. What isn't in square brackets is a gas. Each gas is the one written molecule, though some would condense or form dimers, as those of Al and Ga do strongly. Plane-wave PAW DFT, with no zero-point terms. Learned potentials proposed the structures, r²SCAN+rVV10 converged them, and any other method is a single point on those. RPBE has no dispersion term, so can put a state that dispersion binds, as it does a large adsorbed molecule, far too high. This sort of step hasn't been checked against measurements on surfaces. With two or more ligands on the atom, one search alone can miss a far lower form. "], "members": [{"member": "CO", "note": "[surface] + CO → [Hf with 1 CO]. It starts from a rebuilt surface, 0.24 eV below the prepared one in r²SCAN+rVV10, in which the Hf atom has moved 2.1 Å and has 6 F and 1 O as neighbours. Its own record lists a doubt.", "r²SCAN+rVV10": -0.31, "HSE06-D3(BJ)": -0.24, "rev-vdW-DF2": -0.22, "ωB97M-V": -0.24}, {"member": "NH₃", "note": "[surface] + NH₃ → [Hf with 1 NH₃]. It starts from a rebuilt surface, 0.24 eV below the prepared one in r²SCAN+rVV10, in which the Hf atom has moved 2.1 Å and has 6 F and 1 O as neighbours. With 1 NH₃, 1 of the surface's own F has gone to a new site, and that state's energy includes this, on which the methods can differ much. Its own record lists a doubt.", "r²SCAN+rVV10": -1.38, "HSE06-D3(BJ)": -1.39, "rev-vdW-DF2": -1.35, "ωB97M-V": -1.35}, {"member": "PMe₃", "note": "[surface] + PMe₃ → [Hf with 1 PMe₃]. It starts from a rebuilt surface, 0.24 eV below the prepared one in r²SCAN+rVV10, in which the Hf atom has moved 2.1 Å and has 6 F and 1 O as neighbours. With 1 PMe₃, 1 of the surface's own F has gone to a new site, and that state's energy includes this, on which the methods can differ much. PMe₃ is trimethylphosphine. Its own record lists a doubt.", "r²SCAN+rVV10": -1.43, "HSE06-D3(BJ)": -1.44, "rev-vdW-DF2": -1.19, "RPBE": -0.39, "ωB97M-V": -1.33}, {"member": "TMEDA", "note": "[surface] + TMEDA → [Hf with 1 TMEDA]. It starts from a rebuilt surface, 0.24 eV below the prepared one in r²SCAN+rVV10, in which the Hf atom has moved 2.1 Å and has 6 F and 1 O as neighbours. With 1 TMEDA, 1 of the surface's own F has gone to a new site, and that state's energy includes this, on which the methods can differ much. TMEDA is tetramethylethylenediamine. Its own record lists a doubt.", "r²SCAN+rVV10": -2.51, "HSE06-D3(BJ)": -2.31, "rev-vdW-DF2": -2.07, "ωB97M-V": -2.58}, {"member": "py", "note": "[surface] + pyridine → [Hf with 1 py]. It starts from a rebuilt surface, 0.24 eV below the prepared one in r²SCAN+rVV10, in which the Hf atom has moved 2.1 Å and has 6 F and 1 O as neighbours. With 1 py, 1 of the surface's own F has gone to a new site, and that state's energy includes this, on which the methods can differ much. py is pyridine. Its own record lists a doubt.", "r²SCAN+rVV10": -1.6, "HSE06-D3(BJ)": -1.51, "rev-vdW-DF2": -1.38, "RPBE": -0.5, "ωB97M-V": -1.56}]}, {"quantity": "the energy for the atom to leave with its ligands, in eV", "methods_and_checks": ["A model of a step in thermal atomic layer etching. Materials and reagents are varied systematically, so this pair needn't be a known or workable etch. Each value is the energy of its equation's right side less the left, so a large positive one is a very unfavourable step. What isn't in square brackets is a gas. Each gas is the one written molecule, though some would condense or form dimers, as those of Al and Ga do strongly. Plane-wave PAW DFT, with no zero-point terms. Learned potentials proposed the structures, r²SCAN+rVV10 converged them, and any other method is a single point on those. RPBE has no dispersion term, so can put a state that dispersion binds, as it does a large adsorbed molecule, far too high. This sort of step hasn't been checked against measurements on surfaces. With two or more ligands on the atom, one search alone can miss a far lower form. "], "members": [{"member": "CO", "note": "[Hf with 1 CO] → [vacancy] + HfF₄(CO). It starts from a rebuilt surface, 0.24 eV below the prepared one in r²SCAN+rVV10, in which the Hf atom has moved 2.1 Å and has 6 F and 1 O as neighbours. Its own record lists a doubt.", "r²SCAN+rVV10": 3.14, "HSE06-D3(BJ)": 2.57, "rev-vdW-DF2": 2.19, "RPBE": -0.03, "ωB97M-V": 3.21}, {"member": "NH₃", "note": "[Hf with 1 NH₃] → [vacancy] + HfF₄(NH₃). It starts from a rebuilt surface, 0.24 eV below the prepared one in r²SCAN+rVV10, in which the Hf atom has moved 2.1 Å and has 6 F and 1 O as neighbours. With 1 NH₃, 1 of the surface's own F has gone to a new site, and that state's energy includes this, on which the methods can differ much. Its own record lists a doubt.", "r²SCAN+rVV10": 3.45, "HSE06-D3(BJ)": 2.97, "rev-vdW-DF2": 2.61, "ωB97M-V": 3.53}, {"member": "PMe₃", "note": "[Hf with 1 PMe₃] → [vacancy] + HfF₄(PMe₃). It starts from a rebuilt surface, 0.24 eV below the prepared one in r²SCAN+rVV10, in which the Hf atom has moved 2.1 Å and has 6 F and 1 O as neighbours. With 1 PMe₃, 1 of the surface's own F has gone to a new site, and that state's energy includes this, on which the methods can differ much. Its own record lists a doubt.", "r²SCAN+rVV10": 3.63, "HSE06-D3(BJ)": 3.11, "rev-vdW-DF2": 2.59, "RPBE": 0.04, "ωB97M-V": 3.68}, {"member": "TMEDA", "note": "[Hf with 1 TMEDA] → [vacancy] + HfF₄(TMEDA). It starts from a rebuilt surface, 0.24 eV below the prepared one in r²SCAN+rVV10, in which the Hf atom has moved 2.1 Å and has 6 F and 1 O as neighbours. With 1 TMEDA, 1 of the surface's own F has gone to a new site, and that state's energy includes this, on which the methods can differ much. Its own record lists a doubt.", "r²SCAN+rVV10": 3.54, "HSE06-D3(BJ)": 3.03, "rev-vdW-DF2": 2.47, "ωB97M-V": 3.67}, {"member": "py", "note": "[Hf with 1 py] → [vacancy] + HfF₄(py). It starts from a rebuilt surface, 0.24 eV below the prepared one in r²SCAN+rVV10, in which the Hf atom has moved 2.1 Å and has 6 F and 1 O as neighbours. With 1 py, 1 of the surface's own F has gone to a new site, and that state's energy includes this, on which the methods can differ much. Its own record lists a doubt.", "r²SCAN+rVV10": 3.59, "HSE06-D3(BJ)": 3.04, "rev-vdW-DF2": 2.57, "RPBE": 0.02, "ωB97M-V": 3.66}]}, {"quantity": "the energy of the whole removal from this site, in eV", "methods_and_checks": ["A model of a step in thermal atomic layer etching. Materials and reagents are varied systematically, so this pair needn't be a known or workable etch. Each value is the energy of its equation's right side less the left, so a large positive one is a very unfavourable step. What isn't in square brackets is a gas. Each gas is the one written molecule, though some would condense or form dimers, as those of Al and Ga do strongly. Plane-wave PAW DFT, with no zero-point terms. Learned potentials proposed the structures, r²SCAN+rVV10 converged them, and any other method is a single point on those. RPBE has no dispersion term, so can put a state that dispersion binds, as it does a large adsorbed molecule, far too high. This sort of step hasn't been checked against measurements on surfaces. With two or more ligands on the atom, one search alone can miss a far lower form. "], "members": [{"member": "CO", "note": "[surface] + CO → [vacancy] + HfF₄(CO). It starts from a rebuilt surface, 0.24 eV below the prepared one in r²SCAN+rVV10, in which the Hf atom has moved 2.1 Å and has 6 F and 1 O as neighbours. Its own record lists a doubt.", "r²SCAN+rVV10": 2.82, "HSE06-D3(BJ)": 2.33, "rev-vdW-DF2": 1.96, "ωB97M-V": 2.97}, {"member": "NH₃", "note": "[surface] + NH₃ → [vacancy] + HfF₄(NH₃). It starts from a rebuilt surface, 0.24 eV below the prepared one in r²SCAN+rVV10, in which the Hf atom has moved 2.1 Å and has 6 F and 1 O as neighbours. Its own record lists a doubt.", "r²SCAN+rVV10": 2.07, "HSE06-D3(BJ)": 1.59, "rev-vdW-DF2": 1.26, "ωB97M-V": 2.17}, {"member": "PMe₃", "note": "[surface] + PMe₃ → [vacancy] + HfF₄(PMe₃). It starts from a rebuilt surface, 0.24 eV below the prepared one in r²SCAN+rVV10, in which the Hf atom has moved 2.1 Å and has 6 F and 1 O as neighbours. Its own record lists a doubt.", "r²SCAN+rVV10": 2.2, "HSE06-D3(BJ)": 1.67, "rev-vdW-DF2": 1.4, "ωB97M-V": 2.36}, {"member": "TMEDA", "note": "[surface] + TMEDA → [vacancy] + HfF₄(TMEDA). It starts from a rebuilt surface, 0.24 eV below the prepared one in r²SCAN+rVV10, in which the Hf atom has moved 2.1 Å and has 6 F and 1 O as neighbours. Its own record lists a doubt.", "r²SCAN+rVV10": 1.03, "HSE06-D3(BJ)": 0.72, "rev-vdW-DF2": 0.4, "ωB97M-V": 1.09}, {"member": "py", "note": "[surface] + pyridine → [vacancy] + HfF₄(py). It starts from a rebuilt surface, 0.24 eV below the prepared one in r²SCAN+rVV10, in which the Hf atom has moved 2.1 Å and has 6 F and 1 O as neighbours. Its own record lists a doubt.", "r²SCAN+rVV10": 1.99, "HSE06-D3(BJ)": 1.52, "rev-vdW-DF2": 1.19, "ωB97M-V": 2.1}]}]}